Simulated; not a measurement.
{"formula": "Ni5GeS2", "space_group": "I4/mmm", "property": "magnetic ground state among collinear orders", "method": {"name": "r²SCAN+rVV10", "program": "dft", "known_error": "On metals of V to Ni other than oxides and halides in our tests, it told rightly whether a magnet has a net moment or is an antiferromagnet in 82 of 96, made strong magnets' net moments 14% too large on average, and gave moments to 13 of 22 that have no magnetic order. Its competing phases and elements may have used any of our builds. Put on one zero, their energies agreed within 0.13 meV per atom in nine of ten, but about one magnetic run in fifty ended in another state."}, "notes": ["The moments are spins alone, and a site's is that within a sphere whose radius is about 0.4 of its atom's shortest bond.", "A label such as Ni2 counts that element's sites, in the structure's order.", "Plain r²SCAN's moments in the antiferromagnetic metals that we tested were about right where the measured ones are large, but 1 to 2 μB too high where those are about 2 μB or less. Plain r²SCAN also gives moments, small or large, to many metals that have no magnetic order."], "caution": "Some of these results are doubtful; see the notes after them.", "structure": {"cell": {"a": 3.536, "c": 17.127}, "sites": [["Ni", "2a", 0, 0, 0], ["Ni", "8g", 0, 0.5, 0.1032], ["Ge", "2b", 0, 0, 0.5], ["S", "4e", 0, 0, 0.1785]], "relaxed_in": "r²SCAN+rVV10", "starting_structure": "a guess, made by putting other elements into another crystal's structure, and relaxing or resizing it with learned potentials"}, "values": {"magnetic_order": "antiferromagnetic", "kind_of_order_is_decided_in_this_method": false, "net_moment_μB_per_formula_unit": 0.0, "site_moments_μB": {"Ni2": [0.29, -0.29], "S": [0.05, -0.05]}, "list_of_orders": [{"order": "the ground state's order (spins opposed in 1/3 of the other Ni2–Ni2 pairs at 3.54 Å, half of the Ni2–Ni2 pairs at 5.00 Å and all at 5.04 Å)", "energy_meV_per_magnetic_atom": -4.3}, {"order": "spins opposed in 1/3 of the other Ni2–Ni2 pairs at 3.54 Å, half of the Ni2–Ni2 pairs at 5.00 Å and none at 5.04 Å", "energy_meV_per_magnetic_atom": -2.5}, {"order": "spins opposed in none of the other Ni2–Ni2 pairs at 3.54 Å, none of the Ni2–Ni2 pairs at 5.00 Å and all at 5.04 Å", "energy_meV_per_magnetic_atom": -0.8}, {"order": "parallel spins", "energy_meV_per_magnetic_atom": 0}]}, "ground_state": {"method": "r²SCAN+rVV10", "program": "dft", "energy_above_hull_meV_per_atom": 3}, "notes_on_the_results": {"notes": ["By their coarse meshes of k-points, the list's energies can be several meV off.", "The magnetic order is undecided, since the lowest states are too close to rank with confidence. One of them has a net moment of 1.1 μB per formula unit, and the values are for another. Spins are parallel out to 2.50 Å, and opposed in 1/5 of the Ni2–Ni2 pairs at 3.54 Å and in all at 4.33 Å. The spins form alternating (001) layers, 3.5 to 5.0 Å apart. DFT often gives a metal weak moments that the real one lacks, so this one's may not be real.", "This is the lowest state found from 14 collinear starts. The list's distances and energies, per magnetic atom, are from rougher runs with fewer k-points, on the structure relaxed from parallel spins. With the two compared states relaxed and with the full k-points, this state lies 3.1 meV per magnetic atom below parallel spins. The list leaves out the state without moments, which lies at +3.8. The atoms that count as magnetic here are 4/5 of the Ni."]}}